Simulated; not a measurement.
{"property": "nucleation of a metal on a surface: a small cluster, flat against heaped", "metal": "Nb", "atoms": 3, "substrate": "θ-TaN(0001), with a full layer of NH in the places of the next N", "series": ["Nb clusters on θ-TaN(0001), with a full layer of NH in the places of the next N, by the number of atoms", "Clusters of 3 atoms on θ-TaN(0001), with a full layer of NH in the places of the next N, by the metal", "Clusters of 3 Nb atoms, by the substrate"], "slab": "The slab was cut from the bulk crystal, with 7 atomic layers, and Ta outermost on both sides before its top was covered. The lowest 3 are held at the bulk's places. Its cell has 108 atoms. θ-TaN has the structure of WC, and isn't the usual hexagonal phase, ε. Barrier films are mostly cubic or amorphous. The full, ordered layer is an idealised ending.", "method": "Plane-wave PAW DFT, with a dipole correction, a 3×3 k-mesh and 0.15 eV of Gaussian smearing, from which the energies are extrapolated to none. PBEsol (cutoff 510 eV) chose the structures. r²SCAN+rVV10 (510 eV) and RPBE (510 eV) relaxed those again wherever they give a value, with no wider search. All are on r²SCAN+rVV10's lattice. In the DFT code each final energy had a search for lower electronic states with collinear spins, which doesn't try every magnetic order. There is no spin–orbit, zero-point or thermal term, and no vibrations were calculated. The free atom is in each method's lowest state, which needn't be the real atom's.", "search": "The learned potentials PET-MAD-S v1.6.0 and PET-OMat-S v1.0.0 (with D3) and a third one relaxed 434 random, grown and altered starts, some of them as deep as the lone adatom, and any that split or came within 4.3 Å of its periodic image was dropped. PBEsol at 450 eV on a 2×2 k-mesh shifted off Γ began to relax 32 of their low structures, and went on with 13, of which 4 had the full settings. A potential also chose some of the relaxations' steps, but every structure here ends on DFT's own forces (at most 0.06 eV/Å, or 0.08 in the other relaxed methods).", "definitions": "A cluster is heaped if an atom sits on top of others, or stands over 1.2 Å above one and clearly further from the slab, so an upright one counts. Any other is called flat, and can be tilted, puckered or even three-dimensional. Either may be a saddle. One under which a bond of the slab has parted counts apart, as reacted. Reactions, alloying and defects weren't searched for. But for their difference, the energies are of the lower of flat and heaped, and a positive binding is a gain.", "known_errors": "This method missed our own marks against measurements. In r²SCAN+rVV10, dimers' binding on metals had a median error of 47% (0.09 eV; always guessing the measured median gives 34%), too strong in 6 of 14, with the right sign in 10 of 11 changes over 0.1 eV. Lone atoms' binding, nearly all on metals, had a median error of 26% (0.53 eV; always guessing the measured median gives 15%), too strong in 21 of 26, with the right sign in 48 of 62 changes over 0.1 eV. Whether the flat cluster of six is the lower gave the observed wetting in 50 of 59 pairs, and wrongly said 'wets' in 9 and 'does not wet' in 0, while guessing that metals alone are wetted gets 50. No nitride, silica or passivated face was among these. A search of twice the effort from another seed, on 25 random pairs of this sort, ended over 0.1 eV lower for 8 of 129 structures and as much higher for 1 (by at most 1.2 eV, or 11% of that one's binding against free atoms). It found 6 forms that the first hadn't, and missed 3. With a denser mesh (and a metal one layer thicker) or a wider sheet, the binding per atom of 12 clusters of four against free atoms moved by at most 0.09 eV (2%). Heaped less flat moved by at most 0.11 eV (10% of its mean size), but for one case whose new search missed the lowest heap, by 2.0 eV.", "doubts": ["Some of these results are doubtful; see the notes after them."], "energies_eV": {"heaped less flat, for the whole cluster (positive if flat is lower)": {"PBEsol": 0.41, "r²SCAN+rVV10": 0.21, "RPBE": -0.25}, "binding per atom, against lone adatoms": {"PBEsol": -0.42, "r²SCAN+rVV10": -0.52, "RPBE": -0.33}, "binding of the last atom, against a lone adatom": {"PBEsol": -0.83, "r²SCAN+rVV10": -0.98, "RPBE": -0.49}, "energy per atom over the bulk metal": {"PBEsol": 2.22, "r²SCAN+rVV10": 2.15, "RPBE": 2.3}, "binding per atom, against free atoms": {"PBEsol": 5.48, "r²SCAN+rVV10": 4.61, "RPBE": 4.08}}, "agreement_on_the_sign": {"heaped less flat, for the whole cluster (positive if flat is lower)": "the methods disagree", "binding per atom, against lone adatoms": "all 3 methods agree"}, "reacted_over_the_lowest_intact_in_PBEsol_eV": -5.94, "structures_in_PBEsol": {"surface_cell_ang": [[10.15, 0.0], [-5.07, 8.79]], "flat": {"shape": "planar", "raised_atoms": 0, "distances_between_neighbours_ang": [2.73, 2.73, 2.73], "each_atom's_nearest_in_the_slab_ang": ["N 2.06, N 2.06, N 2.15", "N 2.06, N 2.06, N 2.14", "N 2.06, N 2.06, N 2.15"], "heights_over_the_clean_slab's_highest_atom_but_H_ang": [1.18, 1.18, 1.18], "largest_move_of_a_slab_atom_but_H_ang": 0.64, "bader_charge_e": 2.7, "atoms'_Hirshfeld_moments_muB": [0.0, 0.0, 0.0], "moment_of_the_cell_muB": 0.0, "work_function_eV": 3.47, "binding_within_the_cluster_lifted_off_and_frozen_eV": 7.82, "binding_of_that_frozen_cluster_to_the_slab_eV": 8.62, "distance_to_its_periodic_image_ang": 7.9, "atoms_from_its_middle_ang": ["Nb -0.79 1.37 0.00", "Nb -0.79 -1.37 0.00", "Nb 1.58 0.00 0.00"], "nearest_slab_atoms_ang": ["N 1.07 -1.86 -0.73", "N 1.07 1.86 -0.73", "N -2.15 0.00 -0.73", "N -1.72 -2.98 -1.06", "N 3.44 0.00 -1.06", "N -1.72 2.98 -1.06", "H -1.99 -3.45 -0.17", "H 3.98 0.00 -0.17", "H -1.99 3.45 -0.17", "H 1.47 2.55 -0.02", "H -2.94 0.00 -0.02", "H 1.47 -2.55 -0.02", "Ta 0.00 0.00 -2.46", "Ta 2.53 -1.49 -2.36", "Ta -2.55 -1.45 -2.36", "Ta 0.02 -2.93 -2.36", "Ta 2.53 1.49 -2.36", "Ta -2.55 1.45 -2.36", "Ta 0.02 2.94 -2.36"]}, "heaped": {"shape": "planar", "raised_atoms": 1, "distances_between_neighbours_ang": [2.58, 2.58, 2.61], "each_atom's_nearest_in_the_slab_ang": ["N 2.06, N 2.08, N 2.17", "N 2.06, N 2.08, N 2.17", "H 3.38"], "heights_over_the_clean_slab's_highest_atom_but_H_ang": [1.2, 1.2, 3.35], "largest_move_of_a_slab_atom_but_H_ang": 0.76, "bader_charge_e": 1.76, "atoms'_Hirshfeld_moments_muB": [0.2, 0.2, 2.1], "moment_of_the_cell_muB": 2.7, "work_function_eV": 3.22, "binding_within_the_cluster_lifted_off_and_frozen_eV": 8.9, "binding_of_that_frozen_cluster_to_the_slab_eV": 7.14, "distance_to_its_periodic_image_ang": 8.0, "atoms_from_its_middle_ang": ["Nb -0.19 1.31 -0.72", "Nb -0.19 -1.30 -0.72", "Nb 0.38 0.00 1.44"], "nearest_slab_atoms_ang": ["N 1.53 1.50 -1.82", "N 1.53 -1.50 -1.82", "N -1.65 0.00 -1.42", "N -1.09 -2.96 -1.78", "N -1.09 2.96 -1.78", "H 2.19 -1.46 -1.02", "H 2.20 1.47 -1.02", "H -1.34 -3.54 -0.96", "H -1.34 3.54 -0.96", "H -2.51 0.00 -0.85", "Ta 0.73 0.00 -3.12", "Ta -1.95 -1.46 -3.08", "Ta -1.95 1.46 -3.08", "Ta 0.63 -2.95 -3.12", "Ta 0.63 2.95 -3.12"]}, "reacted": {"shape": "planar", "distances_between_neighbours_ang": [2.76, 2.76, 2.76], "each_atom's_nearest_in_the_slab_ang": ["H 1.97, H 1.97, N 2.03, N 2.03, N 2.13", "H 1.97, H 1.97, N 2.03, N 2.03, N 2.13", "H 1.97, H 1.97, N 2.03, N 2.03, N 2.13"], "heights_over_the_clean_slab's_highest_atom_but_H_ang": [1.25, 1.25, 1.25], "slab_bonds_parted": {"H–N": 3}, "largest_move_of_a_slab_atom_but_H_ang": 0.12, "bader_charge_e": 4.57, "atoms'_Hirshfeld_moments_muB": [-0.4, -0.4, -0.4], "moment_of_the_cell_muB": -1.7, "work_function_eV": 3.43, "distance_to_its_periodic_image_ang": 7.9, "atoms_from_its_middle_ang": ["Nb 1.59 0.00 0.00", "Nb -0.80 1.38 0.00", "Nb -0.80 -1.38 0.00"], "nearest_slab_atoms_ang": ["H -1.33 0.00 1.30", "H 0.66 1.15 1.30", "H 0.66 -1.15 1.30", "N -1.74 0.00 -1.16", "N 0.87 -1.51 -1.16", "N 0.87 1.51 -1.16", "N 3.40 0.00 -1.13", "N -1.70 2.95 -1.13", "N -1.70 -2.95 -1.13", "H -2.01 -3.48 -0.29", "H 4.02 0.00 -0.29", "H -2.01 3.48 -0.29", "Ta 0.00 0.00 -2.50", "Ta 2.55 -1.48 -2.46", "Ta -2.56 -1.47 -2.46", "Ta 2.55 1.48 -2.46", "Ta -2.56 1.47 -2.46", "Ta 0.01 -2.95 -2.46", "Ta 0.01 2.95 -2.46"]}}, "lone_adatom": {"binding_against_the_free_atom_eV": {"PBEsol": 5.9, "r²SCAN+rVV10": 5.12, "RPBE": 4.41}, "in_PBEsol": {"each_atom's_nearest_in_the_slab_ang": ["N 1.97, N 1.97, N 1.97"], "heights_over_the_clean_slab's_highest_atom_but_H_ang": [1.08], "largest_move_of_a_slab_atom_but_H_ang": 0.16, "bader_charge_e": 1.27, "atoms'_Hirshfeld_moments_muB": [0.7], "moment_of_the_cell_muB": 0.9, "work_function_eV": 2.78}}, "free_atom's_unpaired_electrons": {"PBEsol": 5.0, "r²SCAN+rVV10": 5.0, "RPBE": 5.0}, "bulk_metal_cohesive_energy_eV": {"PBEsol": 7.7, "r²SCAN+rVV10": 6.76, "RPBE": 6.39}, "clean_slab_in_PBEsol": {"work_function_eV": 2.85}, "other_runs": "Those of the lone adatom, the clean slab and the other references are in this pair's record of two atoms, and each smaller cluster's in its own.", "notes_on_the_results": {"doubts": ["With 1, 2 and 3 Nb a reacted structure lies lower in PBEsol, so the intact ones that the energies use are only metastable.", "The program questioned the state or energy of the heaped cluster of 2 in r²SCAN+rVV10 (lower_energy_magnetic_state, unconfirmed_state), the flat cluster in r²SCAN+rVV10 (unconfirmed_state), the free atom in PBEsol (fractionally_occupied_shell) and the clean slab in r²SCAN+rVV10 (lower_energy_magnetic_state).", "The clean slab is magnetic in r²SCAN+rVV10, which may be an artefact, and the energies there include whatever of that magnetism the metal quenches."]}, "run_times": ["relaxations with a learned potential, and not DFT, 4 runs (111 atoms): 1 to 26 s each on one shared H100.", "search for a cluster's structures on the learned potential PET-MAD-S v1.6.0 (111 atoms): 1,230 s on 8 vCPUs (AMD EPYC).", "search for a cluster's structures on the learned potential PET-OMat-S v1.0.0 (111 atoms): 338 s on 8 vCPUs (Intel Xeon).", "PBEsol points of a first look at a cluster, in the DFT code, 10 runs (111 atoms): 10 to 20 s each on one H100.", "PBEsol points of a first look at a cluster (first steps chosen on PET-MAD-S v1.6.0, corrected to them), in the DFT code, 12 runs (111 atoms): 18 to 41 s each on one H100.", "PBEsol points of a first look at a cluster (first steps chosen on PET-OMat-S v1.0.0, corrected to them), in the DFT code, 9 runs (111 atoms): 18 to 36 s each on one H100.", "PBEsol points that relax a cluster (first steps chosen on PET-OMat-S v1.0.0, corrected to them), in the DFT code, 4 runs (111 atoms): 27 to 57 s each on one H100.", "PBEsol points that relax a cluster, in the DFT code (111 atoms): 14 s on one H100.", "PBEsol points that relax a cluster, with the search for lower states (first steps chosen on PET-OMat-S v1.0.0, corrected to them), in the DFT code, 2 runs (111 atoms): 44 to 256 s each on one H100.", "PBEsol points that relax a cluster, with the search for lower states (first steps chosen on PET-MAD-S v1.6.0, corrected to them), in the DFT code (111 atoms): 132 s on one H100.", "PBEsol points that relax a cluster, with the search for lower states, in the DFT code (111 atoms): 119 s on one H100.", "search for a cluster's structures at the lone adatom's depth, on the learned potential PET-MAD-S v1.6.0, 3 runs (111 atoms): 125 to 263 s each on 16 vCPUs (AMD EPYC, Intel Xeon).", "search for a cluster's structures at the lone adatom's depth, on the learned potential PET-OMat-S v1.0.0, 3 runs (111 atoms): 82 to 101 s each on 16 vCPUs (Intel Xeon).", "PBEsol points that relax a cluster (first steps chosen on PET-MAD-S v1.6.0, corrected to them), in the DFT code (111 atoms): 45 s on one H100.", "r²SCAN+rVV10 points that relax a cluster, with the search for lower states (first steps chosen on PET-OMat-S v1.0.0, corrected to them), in the DFT code (111 atoms): 171 s on one H100.", "RPBE points that relax a cluster, with the search for lower states (first steps chosen on PET-OMat-S v1.0.0, corrected to them), in the DFT code (111 atoms): 155 s on one H100.", "PBEsol single points of a cluster lifted off its slab, with the search for lower states, in the DFT code, 2 runs (3 atoms): 9 to 11 s each on one H100.", "r²SCAN+rVV10 points that relax a cluster, with the search for lower states (first steps chosen on PET-MAD-S v1.6.0, corrected to them), in the DFT code (111 atoms): 319 s on one H100.", "RPBE points that relax a cluster, with the search for lower states (first steps chosen on PET-MAD-S v1.6.0, corrected to them), in the DFT code (111 atoms): 50 s on one H100."]}